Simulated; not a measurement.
{"series": "The slip by 1/2[1 -1 0] on (1 1 1), in the shuffle set in zinc-blende GaP, by normal strain", "what_changes": "the normal strain", "about": "These values are gathered from the members' own records, and the series may have further members that aren't given here. A pair of members is compared in the methods that have both. The methods disagree on it if two put it in opposite orders, each by more than any stated margin, and it's otherwise too close to tell if one is within that margin. Signs are counted likewise. A percentage is null where the mean size is within the margin. Agreement between methods doesn't show that they're right.", "quantities": [{"quantity": "the highest energy on the straight path, in mJ/m²", "methods_and_checks": [{"for": ["−3% of normal strain", "+3% of normal strain"], "about": "r²SCAN relaxed a member in our DFT code, with plane waves and PAW, and any other functional is a single point on that structure, scaled to its own volume but for HSE06 and TASK. The strain lies along the normal, with the plane's lattice held. Every functional's energy is at r²SCAN's constant normal stress, and counts the work done against that, which is most of the strain's effect, so their agreement on it says little. The energy of slip hasn't been checked against measurements. The effect of strain or of carriers hasn't been checked against measurements."}, {"for": ["none"], "about": "r²SCAN relaxed a member in our DFT code, with plane waves and PAW, and any other functional is a single point on that structure, scaled to its own volume but for HSE06 and TASK. The energy of slip hasn't been checked against measurements."}], "members": [{"member": "−3% of normal strain", "r2SCAN": 1606.0, "HSE06": 1587.0, "PBEsol": 1378.0, "LDA": 1431.0, "r2SCAN in VASP": 1614.0}, {"member": "none", "r2SCAN": 1587.0, "HSE06": 1580.0, "PBEsol": 1381.0, "LDA": 1435.0}, {"member": "+3% of normal strain", "r2SCAN": 1540.0, "HSE06": 1548.0, "PBEsol": 1361.0, "LDA": 1419.0, "r2SCAN in VASP": 1547.0}], "agreement": {"margin": 5.0, "all methods": {"on_each_member's_sign": {"agree": 3, "disagree": 0}, "on_each_pair's_order": {"agree": 2, "disagree": 0, "too_close_to_tell": 1}}, "HSE06 against r2SCAN": {"on_each_member's_sign": {"agree": 3, "disagree": 0}, "on_each_pair's_order": {"agree": 3, "disagree": 0}, "mean_difference": -6.0, "mean_absolute_difference_as_percent_of_the_mean_size": 0.7, "mean_absolute_difference_in_changes_between_members_as_percent_of_their_mean_size": 40.9}, "PBEsol against r2SCAN": {"on_each_member's_sign": {"agree": 3, "disagree": 0}, "on_each_pair's_order": {"agree": 2, "disagree": 0, "too_close_to_tell": 1}, "mean_difference": -204.0, "mean_absolute_difference_as_percent_of_the_mean_size": 13.0, "mean_absolute_difference_in_changes_between_members_as_percent_of_their_mean_size": 74.2}, "LDA against r2SCAN": {"on_each_member's_sign": {"agree": 3, "disagree": 0}, "on_each_pair's_order": {"agree": 2, "disagree": 0, "too_close_to_tell": 1}, "mean_difference": -149.0, "mean_absolute_difference_as_percent_of_the_mean_size": 9.5, "mean_absolute_difference_in_changes_between_members_as_percent_of_their_mean_size": 81.8}, "r2SCAN in VASP against r2SCAN": {"on_each_member's_sign": {"agree": 2, "disagree": 0}, "on_each_pair's_order": {"agree": 1, "disagree": 0}, "mean_difference": 7.5, "mean_absolute_difference_as_percent_of_the_mean_size": 0.5, "mean_absolute_difference_in_changes_between_members_as_percent_of_their_mean_size": 1.5}}}, {"quantity": "the highest energy on the path that relaxes sideways, in mJ/m²", "methods_and_checks": [{"for": ["−3% of normal strain", "+3% of normal strain"], "about": "r²SCAN relaxed a member in our DFT code, with plane waves and PAW, and any other functional is a single point on that structure, scaled to its own volume but for HSE06 and TASK. The strain lies along the normal, with the plane's lattice held. Every functional's energy is at r²SCAN's constant normal stress, and counts the work done against that, which is most of the strain's effect, so their agreement on it says little. The energy of slip hasn't been checked against measurements. The effect of strain or of carriers hasn't been checked against measurements."}, {"for": ["none"], "about": "r²SCAN relaxed a member in our DFT code, with plane waves and PAW, and any other functional is a single point on that structure, scaled to its own volume but for HSE06 and TASK. The energy of slip hasn't been checked against measurements."}], "members": [{"member": "−3% of normal strain", "r2SCAN": 1442.0, "HSE06": 1423.0, "PBEsol": 1211.0, "LDA": 1260.0, "r2SCAN in VASP": 1449.0}, {"member": "none", "r2SCAN": 1470.0, "HSE06": 1466.0, "PBEsol": 1263.0, "LDA": 1313.0}, {"member": "+3% of normal strain", "r2SCAN": 1462.0, "HSE06": 1472.0, "PBEsol": 1283.0, "LDA": 1336.0, "r2SCAN in VASP": 1469.0}], "agreement": {"margin": 5.0, "all methods": {"on_each_member's_sign": {"agree": 3, "disagree": 0}, "on_each_pair's_order": {"agree": 2, "disagree": 1}}, "HSE06 against r2SCAN": {"on_each_member's_sign": {"agree": 3, "disagree": 0}, "on_each_pair's_order": {"agree": 2, "disagree": 1}, "mean_difference": -4.33, "mean_absolute_difference_as_percent_of_the_mean_size": 0.8, "mean_absolute_difference_in_changes_between_members_as_percent_of_their_mean_size": 103.6}, "PBEsol against r2SCAN": {"on_each_member's_sign": {"agree": 3, "disagree": 0}, "on_each_pair's_order": {"agree": 2, "disagree": 1}, "mean_difference": -206.0, "mean_absolute_difference_as_percent_of_the_mean_size": 14.1, "mean_absolute_difference_in_changes_between_members_as_percent_of_their_mean_size": 185.7}, "LDA against r2SCAN": {"on_each_member's_sign": {"agree": 3, "disagree": 0}, "on_each_pair's_order": {"agree": 2, "disagree": 1}, "mean_difference": -155.0, "mean_absolute_difference_as_percent_of_the_mean_size": 10.6, "mean_absolute_difference_in_changes_between_members_as_percent_of_their_mean_size": 200.0}, "r2SCAN in VASP against r2SCAN": {"on_each_member's_sign": {"agree": 2, "disagree": 0}, "on_each_pair's_order": {"agree": 1, "disagree": 0}, "mean_difference": 7.0, "mean_absolute_difference_as_percent_of_the_mean_size": 0.5, "mean_absolute_difference_in_changes_between_members_as_percent_of_their_mean_size": 0.0}}}]}